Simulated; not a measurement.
{"property": "how strain changes a point defect's energies", "host": "monoclinic HfO2", "formula": "HfO2", "defect": "Ba on a site of Hf paired with an interstitial H", "symbol": "Ba_Hf–H_i", "method": "Plane-wave PAW DFT, in a supercell of 144 sites with one k-point away from Γ, Gaussian smearing of 0.01 eV and no symmetry, at 0 K and without vibrations, dispersion or spin–orbit coupling. Each charge starts from its own lowest site, structure and spin, which a search of many sites, rebonded shapes and random moves had found in r²SCAN and HSE06, without strain and with an older build. HSE06 relaxed the atoms to 0.005 eV/Å without strain, and to 0.01 at each strain of the series. DD-r²SCAN and r²SCAN each moved the atoms again, without strain. Each method has its own lattice and elastic constants, and its cutoff's middle is 510 eV in HSE06, 570 eV in DD-r²SCAN and 570 eV in r²SCAN. DD-r²SCAN is a dielectric-dependent global hybrid on r²SCAN, whose 22.0% of exact exchange is the inverse of r²SCAN's optical permittivity. Each relaxed cell was searched for lower electronic states. A strained one starts from the unstrained structure and magnetic order, so another form may come lower under strain. Dipoles come from the stress less the perfect supercell's, averaged over the defect's own symmetry. Charged formation energies have Kumagai and Oba's correction, with r²SCAN's static permittivity and its slope in the strain. Their dipoles take the band edge's own slope, in place of the program's estimated offset.", "known_error": "Against measurements, and as a share of their mean size, HSE06 missed the volumes of 12 dopants in Si, Ge, GaAs and diamond by 20% on average, the pressure shifts of 16 levels in Si, Ge, GaAs and InP by 19%, and the traceless dipoles of 6 defects in Si and diamond by 26%, with every clear sign right. Most of those levels' shifts are largely the band's own. No other host was checked, and so no oxide or nitride.", "definitions": "Strain and stress are positive in tension. The conventional cell's a lies along x and its b in the plane of x and y, and tensors are listed as xx, yy, zz, yz, xz and xy. The elastic dipole is minus the formation energy's slope in the strain, with the atoms' chemical potentials fixed. The relaxation volume is that energy's slope in the pressure, where 1 Å³ is 6.24 meV/GPa. It's the crystal's change of volume at a fixed number of sites. An atom's listed neighbours are only its nearest, and may leave out bonds that are over about a tenth longer. A charged defect's values depend on where its electrons go, and have the Fermi level tied to the valence band's top unless they name the conduction band. Where a strain splits either edge, dipoles and slopes take its mean, while the series takes the highest valence state and the lowest conduction one. Under biaxial strain the crystal is a film on the named plane with a free face, and under uniaxial stress a bar along the named direction with free sides, both by linear elasticity. The values hold only for the printed form and its copies under the host's symmetry. Any form on an unlike site or along an unlike bond wasn't strained, though it can lie close in energy and have slopes of the other sign.", "notes": ["By the search it can also take the charge +1, at which it wasn't strained.", "At a biaxial strain of -2% in HSE06, the charge -1 may have changed its form, as an atom moved 0.51 Å.", "At a biaxial strain of -1% in HSE06, the charge -1 may have changed its form, as an atom moved 0.36 Å.", "At a biaxial strain of -2% in HSE06, the charge -3 may have changed its form, as an atom moved 0.52 Å.", "At a biaxial strain of -1% in HSE06, the charge -3 may have changed its form, as an atom moved 0.50 Å and its energy is 28 meV lower than the stresses account for.", "At a uniaxial strain of -1% in HSE06, the charge -3 may have changed its form, as an atom moved 0.33 Å."], "host_crystal": {"space_group": "P2_1/c", "a_b_c_Å": {"HSE06": [5.127, 5.174, 5.302], "DD-r²SCAN": [5.102, 5.164, 5.274], "r²SCAN": [5.113, 5.182, 5.295]}, "β_in_HSE06_degrees": 99.6, "volume_per_atom_Å3": {"HSE06": 11.56, "DD-r²SCAN": 11.42, "r²SCAN": 11.53}, "bulk_modulus_GPa": {"HSE06": 209, "DD-r²SCAN": 202, "r²SCAN": 195}, "elastic_constants_in_HSE06_GPa": {"C11": 358, "C12": 180, "C13": 107, "C15": 45, "C22": 421, "C23": 174, "C25": -9, "C33": 305, "C35": 2, "C44": 97, "C46": -11, "C55": 101, "C66": 141}, "band_gap_eV": {"HSE06": 5.72, "DD-r²SCAN": 6.59, "r²SCAN": 4.59}, "gap_under_pressure_meV_per_GPa": {"HSE06": 0.4, "DD-r²SCAN": 7.8, "r²SCAN": 5.4}, "dipole_to_add_per_unit_charge_for_the_conduction_band_in_HSE06_eV": [0.9, 1.7, -2.1, 0.0, -2.7, 0.0]}, "states": [{"charge": -1, "net_spin_μB": 0, "structure_in_HSE06": {"point_group_within_0.1_Å": "1", "in_words": "One Ba has 7 O at 2.34 to 2.61 Å, and lies 0.23 Å from a site of Hf, which in the perfect crystal has 7 neighbours at a mean 2.15 Å. One H lies between the sites, with 1 O at 0.97 Å. The host's other largest moves are O by 0.46 Å, O by 0.45 Å, O by 0.40 Å and O by 0.36 Å.", "nearest_atoms_Å": ["H 0.12 0.07 1.42", "Ba -0.13 -0.05 -1.40", "O 0.50 -0.73 1.03", "O 1.88 0.99 -0.83", "O 0.92 -2.07 -2.01", "O -1.13 1.48 -2.93", "O -1.55 1.51 0.02", "O -1.51 -1.38 -3.09", "O -1.95 -1.45 -0.14"]}, "Bader_charges_and_volumes_in_HSE06": "Ba +1.55 e and 19.3 Å³; H +0.59 e and 1.7 Å³; the perfect host's Hf +2.77 e and 9.8 Å³; the perfect host's O -1.39 e and 12.5 Å³", "elastic_dipole_eV": {"HSE06": [34.1, 31.2, 21.3, 0.1, 4.6, -0.7], "DD-r²SCAN": [34.0, 31.5, 19.2, 0.0, 5.5, -0.6], "r²SCAN": [33.1, 30.5, 18.7, 0.0, 5.5, -0.5]}, "relaxation_volume_Å3": {"HSE06": 20.6, "DD-r²SCAN": 19.6, "r²SCAN": 19.9}, "relaxation_volume_with_the_Fermi_level_at_the_conduction_band_Å3": {"HSE06": 20.6, "DD-r²SCAN": 18.3, "r²SCAN": 19.0}, "slopes_of_the_formation_energy": {"meV_per_%_of_biaxial_strain": {"(0 0 1)": {"HSE06": -442, "DD-r²SCAN": -456, "r²SCAN": -441}}, "meV_per_%_of_strain_under_uniaxial_stress": {"[1 0 0]": {"HSE06": -172, "DD-r²SCAN": -172, "r²SCAN": -167}}}}, {"charge": -3, "net_spin_μB": 0, "structure_in_HSE06": {"point_group_within_0.1_Å": "1", "in_words": "One Ba has 7 O at 2.35 to 2.69 Å, 1 H at 2.59 Å and 1 Hf at 3.28 Å, and lies 0.36 Å from a site of Hf, which in the perfect crystal has 7 neighbours at a mean 2.15 Å. One H lies between the sites, with 1 Hf at 2.03 Å, 1 Hf at 2.21 Å, 4 O at 2.23 to 2.39 Å, 1 Hf at 2.50 Å and 1 Ba at 2.59 Å. One O lies between the sites, with 2 Hf at 1.96 to 2.05 Å and 1 Ba at 2.43 Å. A site of O, which in the perfect crystal has 3 neighbours at a mean 2.08 Å, is empty, with 1 Ba at 1.77 Å, 1 Hf at 2.02 Å and 1 Hf at 2.18 Å from its middle. The host's other largest moves are O by 0.42 Å, O by 0.39 Å and O by 0.37 Å.", "nearest_atoms_Å": ["Ba -1.35 -0.72 -0.21", "O 0.07 0.94 0.85", "H 1.14 -0.36 -0.84", "Hf 1.29 1.64 -0.50", "Hf 0.84 -0.38 2.22", "Hf 1.69 -0.46 -2.97", "O 3.02 0.62 -1.51", "O 2.44 -2.02 -1.70", "O 0.54 1.15 -2.44", "O -0.46 -2.81 -0.80", "O -0.48 0.87 3.17", "O -2.46 0.80 -1.70", "Hf 3.45 -0.89 -0.06", "O -0.76 -1.60 2.06", "O -2.90 0.81 1.23", "O -2.85 -2.06 -1.87", "O -3.30 -2.09 1.04"]}, "Bader_charges_and_volumes_in_HSE06": "Ba +1.52 e and 19.0 Å³; H -0.58 e and 6.4 Å³; O -1.34 e and 11.8 Å³", "elastic_dipole_eV": {"HSE06": [34.9, 27.5, 23.7, -0.1, 3.6, -3.9], "DD-r²SCAN": [37.4, 28.0, 28.3, -0.3, 3.8, -3.8], "r²SCAN": [36.1, 27.5, 26.7, -0.3, 3.8, -3.7]}, "relaxation_volume_Å3": {"HSE06": 21.5, "DD-r²SCAN": 24.7, "r²SCAN": 24.5}, "relaxation_volume_with_the_Fermi_level_at_the_conduction_band_Å3": {"HSE06": 21.4, "DD-r²SCAN": 21.0, "r²SCAN": 21.9}, "slopes_of_the_formation_energy": {"meV_per_%_of_biaxial_strain": {"(0 0 1)": {"HSE06": -394, "DD-r²SCAN": -373, "r²SCAN": -370}}, "meV_per_%_of_strain_under_uniaxial_stress": {"[1 0 0]": {"HSE06": -196, "DD-r²SCAN": -222, "r²SCAN": -209}}}}], "levels": [{"transition": "(-1/-3)", "above_the_valence_band_eV": {"HSE06": 4.37, "DD-r²SCAN": 4.82, "r²SCAN": 3.53}, "growth_of_its_distance_from_the_valence_band_meV_per_GPa": {"HSE06": 3, "DD-r²SCAN": 16, "r²SCAN": 14}, "growth_of_its_distance_from_the_conduction_band_meV_per_GPa": {"HSE06": -3, "DD-r²SCAN": -8, "r²SCAN": -9}}], "agreement_of_the_methods": "Each of the defect's volumes and slopes has 3 methods. Of the 10 that aren't close to zero, they agree on every sign, and their range is a median 9% of the largest size. They agree on the order of the charges' volumes.", "series_in_HSE06": {"hydrostatic_pressure": {"volume_change_%": [-1.5, 0.0, 1.5], "pressure_GPa": [3.05, 0.0, -3.16], "band_gap_eV": [5.732, 5.718, 5.723], "charge_-1": {"change_in_formation_energy_meV": [377, 0, -418], "mean_distance_from_Ba_to_its_7_nearest_O_Å": [2.472, 2.483, 2.498], "mean_distance_from_H_to_its_1_nearest_O_Å": [0.969, 0.971, 0.972]}, "charge_-3": {"change_in_formation_energy_meV": [450, 0, -415], "mean_distance_from_Ba_to_its_6_nearest_O_Å": [2.474, 2.484, 2.5], "mean_distance_from_H_to_its_2_nearest_Hf_Å": [2.092, 2.12, 2.248]}, "(-1/-3)_above_the_valence_band_eV": [4.408, 4.372]}, "biaxial_strain_on_(0 0 1)": {"strain_%": [-2.0, -1.0, 0.0, 1.0, 2.0], "stress_GPa": [-8.91, -4.41, 0.0, 4.24, 8.28], "volume_change_per_unit_strain": 1.08, "band_gap_eV": [5.882, 5.782, 5.718, 5.67, 5.63], "rise_of_the_valence_top_beyond_its_mean_slope_meV": [-37, -8, 0, -7, -28], "charge_-1": {"change_in_formation_energy_meV": [839, 431, 0, -438, -868], "mean_distance_from_Ba_to_its_7_nearest_O_Å": [2.483, 2.482, 2.483, 2.493, 2.504], "mean_distance_from_H_to_its_1_nearest_O_Å": [0.974, 0.973, 0.971, 0.97, 0.97]}, "charge_-3": {"change_in_formation_energy_meV": [547, 267, 0, -387, -768], "mean_distance_from_Ba_to_its_6_nearest_O_Å": [2.487, 2.492, 2.484, 2.491, 2.5], "mean_distance_from_H_to_its_2_nearest_Hf_Å": [2.421, 2.389, 2.12, 2.078, 2.068]}}, "uniaxial_stress_along_[1 0 0]": {"strain_%": [-1.0, 0.0, 1.0], "stress_GPa": [-2.48, 0.0, 2.59], "volume_change_per_unit_strain": 0.49, "band_gap_eV": [5.737, 5.718, 5.7], "charge_-1": {"change_in_formation_energy_meV": [163, 0, -181], "mean_distance_from_Ba_to_its_7_nearest_O_Å": [2.48, 2.483, 2.486], "mean_distance_from_H_to_its_1_nearest_O_Å": [0.97, 0.971, 0.972]}, "charge_-3": {"change_in_formation_energy_meV": [173, 0, -198], "mean_distance_from_Ba_to_its_6_nearest_O_Å": [2.492, 2.484, 2.484], "mean_distance_from_H_to_its_2_nearest_Hf_Å": [2.267, 2.12, 2.105]}}}, "run_times": ["HSE06 relaxation and search for lower states of the perfect supercell, in the DFT code (144 atoms): 42 s on one H200.", "HSE06 relaxation and search for lower states, in the DFT code, 3 runs (145 atoms): 42 to 51 s each on one H100.", "HSE06 relaxations and searches for lower states under strain of the perfect supercell, in the DFT code, 2 runs (144 atoms): 76 to 92 s each on one H200.", "HSE06 relaxations and searches for lower states under strain of the perfect supercell, in the DFT code (144 atoms): 138 s on one H100.", "HSE06 relaxations and searches for lower states under strain, in the DFT code, 2 runs (145 atoms): 309 to 312 s each on one H100.", "DD-r²SCAN relaxation and search for lower states of the perfect supercell, in the DFT code (144 atoms): 56 s on one H200.", "DD-r²SCAN relaxation and search for lower states, in the DFT code, 2 runs (145 atoms): 61 to 63 s each on one H100.", "r²SCAN relaxation and search for lower states of the perfect supercell, in the DFT code (144 atoms): 178 s on 16 vCPUs (AMD EPYC).", "r²SCAN relaxation and search for lower states, in the DFT code, 2 runs (145 atoms): 278 to 282 s each on 16 vCPUs (AMD EPYC 9755)."]}